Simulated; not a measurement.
{"formula": "Pt7SnP2", "space_group": "I4/mmm", "property": "orbital make-up of the electronic states", "method": {"name": "r²SCAN, with Löwdin's projections of the states", "program": "our DFT code", "known_error": "In our tests on 61 crystals, our DFT code and VASP agreed within 0.05 eV on a centre and 1 point on a share nine times in ten, but another choice of orbitals often changes a share by 10 to 60% of itself, and typically moves a centre by 0.1 eV, or by 0.3 for an early metal's d and 0.7 for a metal's p."}, "notes": ["Our DFT code projects the states on free atoms' orbitals, made orthogonal by Löwdin's method, and our own script averages over energy, so counts and shares are approximate.", "A shell's centre is the mean energy of the middle 80% of its filled states, over all its element's atoms, and its marks are the means around their 10% and 90% points. Its count includes its share of the bonds, so a formally empty shell has one too.", "Energies are from the Fermi level, and states are counted down to −12 eV, or −17 for Sn 5s, Sn 5p and P 3p. A shell may have gaps between its marks, so its centre is a mean and needn't be a level. Weight in a distant band can pull a mark far out, and the centre too.", "Densities of states are of both spins, and are converged to about 5%, except beside narrow peaks and in dips. Those at the Fermi level are averaged over about 0.1 eV, so beside a steep edge they take in its tail.", "The rest of the states lies in shells that aren't named, such as most elements' outer s, or in no orbital, as between the atoms. Most metals' empty p shells aren't projected on, so their neighbours' counts and shares take in part of that weight.", "These states are calculated without spin–orbit coupling, which would split Pt 5d and Sn 5p."], "structure": {"cell": {"a": 3.925, "c": 20.52}, "sites": [["Pt", "2a", 0, 0, 0], ["Pt", "4d", 0, 0.5, 0.25], ["Pt", "8g", 0, 0.5, 0.1054], ["Sn", "2b", 0, 0, 0.5], ["P", "4e", 0, 0, 0.174]], "relaxed_in": "r²SCAN", "starting_structure": "a guess, made by putting other elements into a known structure and scaling its cell"}, "values": {"filled_shells": {"Pt 5d": {"electrons_per_atom": 8.9, "centre_eV": -4.1, "lower_mark_eV": -6.8, "upper_mark_eV": -1.8}, "Sn 5s": {"electrons_per_atom": 1.4, "centre_eV": -8.52, "lower_mark_eV": -10.9, "upper_mark_eV": -1.4}, "Sn 5p": {"electrons_per_atom": 2.6, "centre_eV": -5.45, "lower_mark_eV": -8.1, "upper_mark_eV": -1.6}, "P 3p": {"electrons_per_atom": 3.5, "centre_eV": -6.67, "lower_mark_eV": -8.6, "upper_mark_eV": -1.9}}, "states_at_the_fermi_level_per_eV_per_atom": 0.22, "mean_states_per_eV_per_atom_in_ranges_from_the_fermi_level": {"−1.5 to 0 eV": 0.39, "−0.3 to 0 eV": 0.24, "0 to 0.3 eV": 0.28, "0 to 1.5 eV": 0.49}, "shares_at_the_fermi_level_percent": {"Pt 5d": 57, "P 3p": 18, "Sn 5p": 7, "Sn 5s": 3, "the rest": 15}, "states_at_the_fermi_level_per_eV_per_atom_of_its_element": {"Pt 5d": 0.18, "Sn 5s": 0.057, "Sn 5p": 0.16, "P 3p": 0.2}}, "ground_state": {"method": "r²SCAN", "program": "our DFT code", "energy_above_hull_meV_per_atom": 67, "magnetic_order": "none"}, "notes_on_the_results": {"notes": ["Within 1.5 eV of the Fermi level the density of states, per eV and atom and averaged over about 0.1 eV, is highest (0.73) at +0.45 eV. Within 1.5 eV of the Fermi level it is lowest (0.22) at +0.05 eV.", "The remaining notes are on the crystal's structure and ground state.", "Spin–orbit coupling takes the ground state's density of states at the Fermi level from 0.22 to 0.30 per eV per atom."]}, "run_times": {"this_property": ["Our DFT code, r²SCAN single point with density of states (10 atoms, 9×9×9 k-mesh, 17×17×17 k-mesh for the density of states): 36 s on 16 vCPUs (AMD EPYC)."]}}